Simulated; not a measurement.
{"formula": "FrPdTe", "space_group": "C2/m", "property": "Bader charges", "method": {"name": "r²SCAN+rVV10, with Bader's analysis of the density", "program": "our DFT code", "known_error": "In our tests on over 100 crystals, our DFT code's and VASP's mean charges of an element differed by 0.01 e in the median, and by about 0.3 e at most, in perchlorates, where our DFT code's match a calculation with all the electrons."}, "notes": ["A Bader charge is not an oxidation state: in a salt it's usually smaller, and in an alloy it also counts how the atoms share the space.", "Our own script averages the atoms' charges, and gives any maximum of the density on a bond between two like atoms of a non-metal or metalloid to those atoms.", "Electrons between the atoms, as in an electride, count as an atom's unless the density has a maximum there.", "The values leave out spin–orbit coupling.", "The remaining notes are on the crystal's structure and ground state.", "Nearly all the compounds of Fr from which the hull is built are copies of like elements' compounds, so a missing competing phase is likelier than usual."], "values": {"mean_charges_e": {"Fr": 0.76, "Pd": -0.27, "Te": -0.49}, "mean_basin_volumes_Å3": {"Fr": 43.8, "Pd": 24.0, "Te": 41.8}}, "structure": {"cell": {"a": 14.379, "b": 4.643, "c": 6.875, "beta": 107.3}, "sites": [["Fr", "4i", 0.1053, 0, 0.2969], ["Pd", "4i", 0.2086, 0, 0.8983], ["Te", "4i", 0.3717, 0, 0.2128]], "relaxed_in": "r²SCAN+rVV10", "starting_structure": "a guess, made by putting other elements into another crystal's structure, with its cell estimated from like compounds, by learned potentials and a fit to DFT's volumes"}, "ground_state": {"method": "r²SCAN+rVV10", "program": "our DFT code", "energy_above_hull_meV_per_atom": 11, "magnetic_order": "none"}, "notes_on_the_results": {"notes": ["The remaining notes are on the crystal's structure and ground state.", "The crystal's relaxation began in space group P-1 with 6 atoms in the primitive cell, and ended within 0.03 Å of the higher symmetry of space group C2/m."]}, "run_times": {"this_property": ["Our DFT code, r²SCAN+rVV10 single point with Bader charges (6 atoms, 432 k-points): 52 s on 16 vCPUs (Intel Xeon)."]}}